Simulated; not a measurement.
{"property": "how strain changes a point defect's energies", "host": "zinc-blende BN", "formula": "BN", "defect": "Sc on a site of B", "symbol": "Sc_B", "method": "Plane-wave PAW DFT, in a supercell of 256 sites with one k-point away from Γ, Gaussian smearing of 0.01 eV and no symmetry, at 0 K and without vibrations, dispersion or spin–orbit coupling. Each charge starts from its own lowest site, structure and spin, which a search of many sites, rebonded shapes and random moves had found in r²SCAN and HSE06, without strain. HSE06 relaxed the atoms to 0.005 eV/Å without strain, and to 0.01 at each strain of the series. DD-r²SCAN and r²SCAN each moved the atoms again, without strain. Each method has its own lattice and elastic constants, and its cutoff's middle is 510 eV in HSE06, 570 eV in DD-r²SCAN and 570 eV in r²SCAN. DD-r²SCAN is a dielectric-dependent global hybrid on r²SCAN, whose 22.4% of exact exchange is the inverse of r²SCAN's optical permittivity. G₀W₀ gives only the slope of the host's gap, on r²SCAN's orbitals and lattice and among 6×6×6 k-points. Each relaxed cell was searched for lower electronic states. A strained one starts from the unstrained structure and magnetic order, so another form may come lower under strain. Dipoles come from the stress less the perfect supercell's, averaged over the defect's own symmetry.", "known_error": "Against measurements, and as a share of their mean size, HSE06 missed the volumes of 12 dopants in Si, Ge, GaAs and diamond by 20% on average, the pressure shifts of 16 levels in Si, Ge, GaAs and InP by 19%, and the traceless dipoles of 6 defects in Si and diamond by 26%, with every clear sign right. Most of those levels' shifts are largely the band's own. No other host was checked, and so no oxide or nitride.", "definitions": "Strain and stress are positive in tension. The conventional cell's a lies along x and its b in the plane of x and y, and tensors are listed as xx, yy, zz, yz, xz and xy. The elastic dipole is minus the formation energy's slope in the strain, with the atoms' chemical potentials fixed. The relaxation volume is that energy's slope in the pressure, where 1 Å³ is 6.24 meV/GPa. It's the crystal's change of volume at a fixed number of sites. An atom's listed neighbours are only its nearest, and may leave out bonds that are over about a tenth longer. Under biaxial strain the crystal is a film on the named plane with a free face, and under uniaxial stress a bar along the named direction with free sides, both by linear elasticity.", "notes": [], "host_crystal": {"space_group": "F-43m", "a_b_c_Å": {"HSE06": [3.596, 3.596, 3.596], "DD-r²SCAN": [3.592, 3.592, 3.592], "r²SCAN": [3.61, 3.61, 3.61]}, "volume_per_atom_Å3": {"HSE06": 5.81, "DD-r²SCAN": 5.79, "r²SCAN": 5.88}, "bulk_modulus_GPa": {"HSE06": 404, "DD-r²SCAN": 411, "r²SCAN": 390}, "elastic_constants_in_HSE06_GPa": {"C11": 841, "C12": 186, "C44": 482}, "band_gap_eV": {"HSE06": 5.8, "DD-r²SCAN": 6.7, "r²SCAN": 5.0}, "gap_under_pressure_meV_per_GPa": {"HSE06": 3.3, "DD-r²SCAN": 3.8, "r²SCAN": 3.3, "G₀W₀": 5.0}}, "states": [{"charge": 0, "net_spin_μB": 0, "structure_in_HSE06": {"point_group_within_0.04_Å": "-43m", "in_words": "One Sc has 4 N at 1.88 Å and 12 B at 2.62 Å, and lies on a site of B, which in the perfect crystal has 4 neighbours at a mean 1.56 Å. The host's other largest moves are N by 0.32 Å, N by 0.32 Å, N by 0.32 Å and N by 0.32 Å.", "nearest_atoms_Å": ["Sc 0.00 0.00 0.00", "N -1.08 -1.08 -1.08", "N 1.08 1.08 -1.08", "N 1.08 -1.08 1.08", "N -1.08 1.08 1.08", "B -1.85 1.85 0.03", "B 0.03 -1.85 1.85", "B -1.85 -1.85 -0.03", "B 1.85 1.85 -0.03", "B -0.03 -1.85 -1.85", "B 1.85 0.03 -1.85", "B 1.85 -0.03 1.85", "B -1.85 -0.03 -1.85", "B 1.85 -1.85 0.03", "B -0.03 1.85 1.85", "B 0.03 1.85 -1.85", "B -1.85 0.03 1.85"]}, "Bader_charges_and_volumes_in_HSE06": "Sc +1.83 e and 7.4 Å³; the perfect host's B +2.24 e and 1.5 Å³; the perfect host's N -2.24 e and 10.1 Å³", "elastic_dipole_eV": {"HSE06": [33.9, 33.9, 33.9, 0.0, 0.0, 0.0], "DD-r²SCAN": [34.6, 34.6, 34.6, 0.0, 0.0, 0.0], "r²SCAN": [33.2, 33.2, 33.2, 0.0, 0.0, 0.0]}, "relaxation_volume_Å3": {"HSE06": 13.4, "DD-r²SCAN": 13.5, "r²SCAN": 13.6}, "slopes_of_the_formation_energy": {"meV_per_%_of_biaxial_strain": {"(0 0 1)": {"HSE06": -529, "DD-r²SCAN": -543, "r²SCAN": -523}}, "meV_per_%_of_strain_under_uniaxial_stress": {"[1 1 0]": {"HSE06": -267, "DD-r²SCAN": -274, "r²SCAN": -263}}}}], "agreement_of_the_methods": "Each of the defect's volumes and slopes has 3 methods. Of the 3 that aren't close to zero, they agree on every sign, and their range is a median 4% of the largest size.", "series_in_HSE06": {"hydrostatic_pressure": {"volume_change_%": [-1.5, 0.0, 1.5], "pressure_GPa": [6.24, 0.0, -5.89], "band_gap_eV": [5.824, 5.805, 5.784], "charge_0": {"change_in_formation_energy_meV": [515, 0, -503], "mean_distance_from_Sc_to_its_4_nearest_N_Å": [1.87, 1.878, 1.886]}}, "biaxial_strain_on_(0 0 1)": {"strain_%": [-2.0, -1.0, 0.0, 1.0, 2.0], "stress_GPa": [-20.32, -9.8, 0.0, 9.12, 17.6], "volume_change_per_unit_strain": 1.56, "band_gap_eV": [5.566, 5.687, 5.805, 5.522, 5.257], "charge_0": {"change_in_formation_energy_meV": [1047, 526, 0, -531, -1065], "mean_distance_from_Sc_to_its_4_nearest_N_Å": [1.862, 1.87, 1.878, 1.887, 1.895]}}, "uniaxial_stress_along_[1 1 0]": {"strain_%": [-1.0, 0.0, 1.0], "stress_GPa": [-9.84, 0.0, 9.25], "volume_change_per_unit_strain": 0.79, "band_gap_eV": [5.718, 5.805, 5.655], "charge_0": {"change_in_formation_energy_meV": [257, 0, -276], "mean_distance_from_Sc_to_its_4_nearest_N_Å": [1.874, 1.878, 1.883]}}}, "run_times": ["HSE06 relaxation and search for lower states of the perfect supercell, in the DFT code (256 atoms): 29 s on one H200.", "HSE06 relaxation and search for lower states, in the DFT code (256 atoms): 28 s on one H100.", "HSE06 relaxations and searches for lower states under strain of the perfect supercell, in the DFT code (256 atoms): 44 s on one H100.", "HSE06 relaxations and searches for lower states under strain of the perfect supercell, in the DFT code, 2 runs (256 atoms): 46 to 103 s each on one H200.", "HSE06 relaxations and searches for lower states under strain, in the DFT code (256 atoms): 167 s on one H100.", "DD-r²SCAN relaxation and search for lower states of the perfect supercell, in the DFT code (256 atoms): 29 s on one H200.", "DD-r²SCAN relaxation and search for lower states, in the DFT code (256 atoms): 36 s on one H100.", "r²SCAN relaxation and search for lower states of the perfect supercell, in the DFT code (256 atoms): 100 s on 8 vCPUs (AMD EPYC).", "r²SCAN relaxation and search for lower states, in the DFT code (256 atoms): 377 s on 8 vCPUs (AMD EPYC)."]}